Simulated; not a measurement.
{"material": "amorphous Si₅₁La₄₉ oxynitride with 14% N", "family": "silicate, aluminate and oxynitride glasses", "design": {"Al": 0, "Mg": 0, "Sr": 0, "La": 49, "Y": 0, "Sc": 0, "Ta": 0, "Ti": 0, "nitrogen": 14}, "nominal_atomic_percent": {"Si": 19.32, "La": 18.56, "O": 53.43, "N": 8.7}, "method": "One small cell of this glass, which a learned potential quenched from the melt. r²SCAN in the DFT code relaxed the atoms without spin, in a cell whose volume the potential had set, and HSE06 was run on the result. A gap lies between a cell's highest filled and lowest empty levels at Γ, so tail and defect states count. The formation energy is from the elements' crystals and O₂ and N₂ molecules, with no correction. The quench is many orders of magnitude faster than any real melt's, and the glass has no hydrogen or pores, so a deposited film may be denser or lighter. This composition may crystallise, unmix or lose nitrogen when it is really melted.", "check_against_measurements": "None of these values has been checked against measurements.", "atoms_in_the_cell": {"La": 15, "N": 7, "O": 42, "Si": 15}, "shows_crystalline_order": false, "formation_energy_ev_per_atom": -3.069, "r2scan_gap_ev": 2.893, "hse06_gap_ev": 4.071, "relaxation": {"converged": true, "steps": 8, "energy_change_ev": -0.129, "largest_force_left_ev_per_angstrom": 0.046}, "structure_from_the_learned_potential": {"cubic_cell_side_angstrom": 10.502, "positions_angstrom": {"La": [[1.616, 8.435, 6.835], [0.264, 7.324, 10.088], [5.547, 9.904, 7.649], [6.922, 8.685, 0.37], [3.329, 2.502, 7.201], [7.505, 2.036, 9.222], [1.181, 0.813, 4.464], [6.436, 4.306, 6.609], [0.685, 3.45, 0.025], [4.797, 4.621, 0.318], [0.025, 4.914, 6.768], [6.416, 1.754, 2.58], [9.611, 0.378, 1.281], [7.635, 5.578, 3.133], [7.987, 9.333, 4.56]], "N": [[1.888, 4.348, 3.074], [5.044, 8.801, 9.51], [9.005, 2.472, 6.989], [10.447, 3.189, 4.814], [4.006, 7.881, 4.09], [3.424, 8.505, 1.269], [3.935, 7.14, 6.774]], "O": [[8.021, 2.127, 1.075], [6.016, 6.174, 5.03], [9.073, 7.321, 3.739], [7.624, 3.26, 4.617], [7.301, 5.564, 0.771], [1.266, 10.094, 2.265], [9.344, 8.764, 0.473], [3.129, 10.032, 5.694], [0.702, 6.597, 5.327], [3.547, 6.067, 2.097], [7.585, 8.497, 6.824], [7.824, 6.955, 9.093], [7.453, 10.162, 2.362], [3.852, 0.938, 8.811], [8.329, 5.87, 6.788], [3.733, 10.403, 3.164], [6.837, 4.444, 9.046], [0.412, 2.286, 2.247], [1.091, 7.097, 2.773], [0.288, 9.02, 4.682], [9.735, 4.678, 2.56], [3.749, 6.52, 9.62], [4.185, 4.618, 7.924], [3.04, 3.077, 10.161], [3.074, 0.715, 0.807], [2.164, 8.553, 9.302], [3.724, 5.116, 4.9], [1.432, 5.566, 0.678], [1.005, 3.061, 8.016], [4.643, 3.612, 2.808], [9.486, 5.006, 9.621], [5.721, 2.227, 7.256], [10.005, 1.492, 9.359], [7.191, 10.394, 9.231], [3.071, 2.568, 4.79], [5.849, 7.308, 2.142], [5.324, 2.126, 0.322], [8.989, 0.944, 4.561], [9.979, 7.66, 7.798], [0.747, 0.674, 6.933], [1.793, 5.984, 7.97], [5.693, 9.978, 4.937]], "Si": [[0.284, 3.639, 3.219], [1.91, 5.798, 2.207], [3.61, 8.199, 10.019], [3.856, 1.641, 10.26], [7.915, 5.424, 9.781], [4.28, 7.52, 2.421], [8.399, 7.319, 7.546], [10.412, 1.805, 7.767], [2.803, 10.006, 1.832], [0.17, 7.49, 4.088], [4.439, 6.597, 5.24], [4.177, 9.557, 4.531], [3.388, 3.872, 3.85], [8.959, 2.447, 5.25], [3.432, 6.068, 7.999]]}}, "structure_relaxed_by_dft": {"cubic_cell_side_angstrom": 10.502, "positions_angstrom": {"La": [[1.641, 8.424, 6.803], [0.265, 7.344, 10.063], [5.577, 9.89, 7.682], [6.946, 8.62, 0.379], [3.327, 2.456, 7.186], [7.494, 2.041, 9.222], [1.172, 0.837, 4.44], [6.42, 4.312, 6.636], [0.658, 3.452, 0.031], [4.776, 4.613, 0.331], [0.024, 4.933, 6.778], [6.424, 1.701, 2.569], [9.6, 0.368, 1.253], [7.654, 5.528, 3.154], [7.976, 9.33, 4.578]], "N": [[1.872, 4.352, 3.079], [5.066, 8.774, 9.523], [8.988, 2.483, 7.0], [10.451, 3.195, 4.827], [3.999, 7.88, 4.102], [3.424, 8.507, 1.268], [3.968, 7.125, 6.783]], "O": [[8.014, 2.169, 1.134], [6.027, 6.171, 4.995], [9.058, 7.305, 3.766], [7.638, 3.327, 4.65], [7.356, 5.637, 0.776], [1.26, 10.104, 2.253], [9.377, 8.753, 0.487], [3.159, 10.036, 5.722], [0.744, 6.612, 5.299], [3.505, 6.066, 2.117], [7.587, 8.499, 6.828], [7.849, 6.969, 9.082], [7.489, 10.148, 2.332], [3.832, 0.927, 8.819], [8.332, 5.867, 6.78], [3.719, 10.393, 3.182], [6.805, 4.471, 9.094], [0.403, 2.267, 2.284], [1.043, 7.099, 2.744], [0.255, 9.03, 4.651], [9.743, 4.653, 2.526], [3.752, 6.51, 9.624], [4.153, 4.591, 7.93], [3.041, 3.066, 10.202], [3.103, 0.704, 0.823], [2.189, 8.576, 9.29], [3.738, 5.097, 4.915], [1.426, 5.576, 0.664], [1.001, 3.081, 8.039], [4.654, 3.645, 2.788], [9.464, 4.97, 9.593], [5.708, 2.222, 7.256], [10.011, 1.501, 9.364], [7.228, 10.39, 9.272], [3.067, 2.558, 4.738], [5.807, 7.26, 2.123], [5.335, 2.122, 0.284], [8.938, 0.976, 4.547], [9.993, 7.65, 7.766], [0.75, 0.73, 6.901], [1.802, 6.028, 7.96], [5.697, 9.976, 4.919]], "Si": [[0.279, 3.632, 3.227], [1.869, 5.797, 2.202], [3.618, 8.196, 10.011], [3.861, 1.634, 10.261], [7.916, 5.443, 9.777], [4.253, 7.507, 2.428], [8.413, 7.318, 7.528], [10.41, 1.83, 7.769], [2.803, 9.998, 1.842], [0.158, 7.494, 4.082], [4.453, 6.588, 5.236], [4.182, 9.557, 4.542], [3.388, 3.883, 3.832], [8.95, 2.468, 5.265], [3.438, 6.054, 8.001]]}}, "run_times": ["a learned potential's quench at 7 K/ps in LAMMPS, 4 melts to a run, 4 runs (401 to 404 atoms): 2,906 to 3,368 s each on 4 vCPUs (Intel Xeon).", "a learned potential's quench of 6 small cells in LAMMPS (79 atoms): 244 s on 4 vCPUs (AMD EPYC).", "r²SCAN relaxation, 6 runs (79 to 82 atoms): 41 to 98 s each on 16 vCPUs (Intel Xeon).", "r²SCAN single point, 6 runs (79 to 82 atoms): 8 to 13 s each on 16 vCPUs (Intel Xeon).", "HSE06 single point, 6 runs (79 to 82 atoms): 26 to 56 s each on 16 vCPUs (Intel Xeon)."]}